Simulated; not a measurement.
{"film": "amorphous In–Ga–Zn oxide (In:Ga:Zn = 1:3:6)", "defect": "one H in an oxygen vacancy", "series": "Single H atoms in oxygen vacancies in amorphous In–Ga–Zn oxide (In:Ga:Zn = 1:3:6), from site to site", "method": "Plane-wave PAW DFT in our DFT code, at the one k-point (¼, ¼, ¼) and at the film's own fixed lattice. r²SCAN found the structures, with the middle of a smooth cutoff at 330 eV in the searches and then at 540 eV. HSE06, DD-PBE0 and HISS are single points at those structures, at 510 eV. DD-PBE0 has 1/ε∞ = 0.288 of exact exchange, by the film's calculated ε∞, and HISS is a double range-separated hybrid. An even number of electrons was relaxed without spin, and then tested for a lower magnetic state in r²SCAN, but in the hybrids only at saddles with a narrow gap. \"HSE06, relaxed\" is no single point, but has each structure converged again in HSE06. At each charge DFT relaxed starting structures about the site, and for a full shell that stayed there a learned potential proposed more. The lowest form at the site was taken, which needn't be the lowest in the cell. Where hops were searched, it then settled, step by step, into any lower minimum that it reaches with its electrons kept, either over less than 0.2 eV or, if that minimum is no hop away, by a way no higher than its lowest hop. Values are for the settled form unless they say otherwise. Only forms with the H on metal were searched, and a hydroxyl beside trapped electrons may lie lower. Further electrons count as the defect's if a metal within 4.2 Å of the H has a good share of them, so their trap may be a new bond beside it. Some starts at −1 moved metals or an O by 1 to 3 Å to make room for one, and how fast such a form arises is unknown. The learned potential followed up only the first round of those starts, and only where that gave a new or lower form. A hop moves an O or H by over 1.5 Å to another site, or changes what an H is bonded to. It keeps any trapped electrons at every minimum and saddle on its way, and in r²SCAN has a barrier back of at least 0.15 eV. Its barrier is r²SCAN's highest saddle over the start, with no zero-point energy or correction for images. Where it has several, those within 0.1 eV of that one were tested too, and some lower ones, as where its prefactor is large. Its rate adds the waiting time over any of them that lengthens the wait by a quarter or more in some method. An untested one may still be the slowest. A rate is along that one way, and counts no time in any minimum but the start. A hop's end may fall further. A single hop may be undone, so these aren't the activation energies of diffusion. Climbing-image nudged elastic bands (NEBs) ran towards the likeliest neighbouring minima. A saddle was sought at each hump, and any that converged was relaxed down both sides, until saddles, or NEBs with no hump, joined the two ends, or a few rounds had run. The lowest hops found are given, with each sort of end in turn. Rates are from harmonic transition-state theory with quantum modes and no thermal expansion, times Skodje and Truhlar's tunnelling factor for a parabolic barrier. A prefactor is one saddle's rate divided by exp(−barrier/kT), so it includes the zero-point energy, which the barrier leaves out. Every method's rate has r²SCAN's prefactor, in which any other mode within 15 cm⁻¹ of zero counts as 15. The modes are the whole cell's, at the lower cutoff. Structures and charges are r²SCAN's. In, Ga and Zn count as bonded to O within 2.65, 2.35 and 2.5 Å, and to H within 2.45, 2.2 and 2.25. A bond to O is broken or made if it passes that by 0.15 Å on both sides. Coordinates are in Å from the O, the vacant site, the H or the middle of two H.", "film's_making": "The film is modelled by 8 cubic, periodic and stoichiometric cells of 154 atoms, with no surface and no hydrogen of their own. A learned potential cooled each from a melt, at 10 K/ps from 1,900 to 700 K, at no pressure. r²SCAN relaxed the cells to zero pressure, though a cube keeps a shear stress of about 1 GPa, and aged them: it put a vacancy (neutral, and +2) or a proton at each O, or a hydride beside each metal atom, relaxed, undid that and relaxed again, and kept any form that was over 0.04 eV lower with no O–O or metal–metal bond. A wider search can still find lower ones. A sputtered or ALD film isn't made so, and its structure may differ.", "known_errors": "At 34 sites r²SCAN's search was repeated with twice the effort and another seed. Of their 50 lowest barriers, 37 stayed within 0.05 eV. The rest moved by a median of 24%, and three several-fold, mostly as the defect began in another form. At the full cutoff and with opposite finite differences, 12 hops' r²SCAN prefactors moved by 0.08 of a decade (root mean square; 20%), but the harmonic approximation itself wasn't tested. Converged again in cells eight times as large, in r²SCAN at the lower cutoff, 61 barriers moved by 0.10 eV (root mean square; 12% of their mean), and most where the defect rearranges the film widely. Nine more had saddles whose filled level lay over r²SCAN's conduction edge or within 0.3 eV of it, and at least four of those ionised. Even with their electrons kept at the defect, the nine fell by 25% on average (17% in HSE06 at those structures), and two by over 75%. At the same structures, 31 r²SCAN barriers differed in VASP by 0.05 eV (root mean square; 6%). Against the RPA at the same structures, 36 barriers of defects with H were on average 12% lower in r²SCAN, and 7 to 8% in HSE06 and DD-PBE0, while HISS's scattered by 12%. For 24 of bare vacancies, the root mean square difference was 5% in HSE06 and DD-PBE0, 10% in r²SCAN and 14% in HISS.", "lab_check": "We found no measured barrier or rate that is known to be this defect's, so these values are unchecked. Models of films' anneals and transistors' drift that were built on like calculations have missed their tests against measurements.", "cell": {"atoms": "In7 Ga21 Zn42 O84", "side_Å": 12.47, "film's_density_g/cm³": 5.44}, "site": "cell 4, site 108 (InGa2Zn), an O that was chosen at random, apart from its cell's others", "charges": [{"charge": "+1", "start": {"vacant_O_site_in_the_perfect_film": {"its_metals_(and_how_many_O_each_has)": "Ga at 1.87 Å (4 O), Ga at 1.92 Å (4 O), Zn at 2.02 Å (4 O), In at 2.42 Å (6 O)", "Bader_charge_e": -1.32, "electron's_potential_energy_over_the_mean_at_O_eV": -0.68}, "hydrogen_is": "H on metal", "hydrogen": [{"nearest_O_Å": 2.687, "its_metals": "Ga at 1.66 Å (3 O), Zn at 1.82 Å (3 O)", "Bader_charge_e": -0.46}]}, "search": "64 relaxations at neighbouring places, 52 NEBs and 57 saddles", "ionising": "It can give electrons to the conduction band, as it becomes a hydroxyl. In r²SCAN the lowest such way found has its top 2.70 eV over the start. That is only an upper bound, and has no rate, since the band lies well over its true edge at this k-point.", "hops": [{"hop": "from H on metal to a hydroxyl", "saddles_on_the_way": 1, "H_moves_Å": [2.53], "film's_change": {"furthest_move": "O by 0.67 Å", "move_over_0.5_Å": "1 O", "bonds_broken": "1 In–O"}, "saddle": {"its_unstable_mode_moves_most": "H", "hydrogen": [{"nearest_O_Å": 1.432, "next_O_Å": 2.78, "between_those_O_Å": 2.59, "nearest_O's_metals": "Ga at 1.92 Å (4 O), Zn at 2.11 Å (5 O), In at 2.24 Å (5 O)", "its_metals": "Ga at 1.98 Å (3 O), Zn at 1.99 Å (3 O)", "Bader_charge_e": -0.01}], "atoms_within_3.5_Å_of_the_moving_H_xyz": "H 0.00 0.00 0.00; O 0.42 1.35 -0.26; Ga 0.36 -1.94 0.12; Zn -1.87 -0.42 0.53; Ga 2.10 0.82 -1.03; In 1.10 1.34 1.88; O 2.65 0.46 0.72; O -2.52 1.09 -0.53; O 1.58 -0.30 -2.37; Zn -1.27 2.60 -0.05; O -0.23 -2.79 -1.44; O 2.25 -2.23 -0.11; O -1.58 -0.47 -2.87; Ga -1.79 -2.03 -2.00; O -2.54 0.18 2.23; O -2.71 -2.04 -0.34; O -0.51 -3.13 1.37"}, "end": {"hydrogen_is": "a hydroxyl", "hydrogen": [{"nearest_O_Å": 0.978, "next_O_Å": 2.29, "between_those_O_Å": 3.25, "nearest_O's_metals": "Ga at 1.94 Å (4 O), Zn at 2.18 Å (5 O), Zn at 2.21 Å (5 O)", "Bader_charge_e": 0.6}], "trapped_electrons": {"of_the_highest_filled_level": "Ga with 3 O has 23% (and gains 0.73 e), Zn with 3 O has 16% (and gains 0.38 e)", "closest_of_those_metals": "Ga–Zn at 2.57 Å, against 3.31 in the perfect film"}}, "end_over_the_start_eV": {"r²SCAN": -0.08, "HSE06": -0.11, "DD-PBE0": -0.06, "HISS": 0.12, "HSE06, relaxed": -0.12}, "barrier_eV": {"r²SCAN": 1.14, "HSE06": 1.18, "DD-PBE0": 1.24, "HISS": 1.44, "HSE06, relaxed": 1.17}, "barrier's_range_across_methods": {"eV": 0.3, "percent_of_their_mean": 24}, "notes": ["It has no rates, as the start or the saddle has another imaginary mode, or the saddle none."]}, {"hop": "from H on metal to a hydroxyl", "saddles_on_the_way": 5, "H_moves_Å": [1.78], "film's_change": {"furthest_move": "Ga by 2.40 Å", "move_over_0.5_Å": "2 Ga, 4 Zn, 5 O and 1 In", "bonds_broken": "1 In–O, 3 Ga–O and 8 Zn–O", "bonds_made": "2 In–O, 4 Ga–O and 5 Zn–O"}, "saddle": {"its_unstable_mode_moves_most": "H", "hydrogen": [{"nearest_O_Å": 1.481, "its_metals": "Ga at 1.84 Å (4 O), Zn at 2.06 Å (3 O)", "Bader_charge_e": -0.07}], "atoms_within_3.5_Å_of_the_moving_H_xyz": "H 0.00 0.00 0.00; O -0.32 -1.32 0.58; Ga 1.24 0.40 -1.31; Zn -1.54 1.29 -0.43; O 0.23 -0.98 -2.28; O -2.41 -0.29 -1.26; Zn -2.00 -2.02 -0.32; Zn 0.78 -2.82 0.21; Zn -1.02 1.14 2.52; Zn -1.15 -1.70 2.34; Ga -1.38 -0.37 -2.82; O -2.27 1.81 1.26; O 2.49 1.97 -0.35; O 0.62 1.99 2.46; O 2.96 -0.46 -1.36; In 1.21 3.05 0.82", "imaginary_wavenumber_cm⁻¹": 1245}, "end": {"hydrogen_is": "a hydroxyl", "hydrogen": [{"nearest_O_Å": 0.977, "next_O_Å": 2.5, "between_those_O_Å": 2.96, "nearest_O's_metals": "Zn at 1.91 Å (4 O), Zn at 2.06 Å (4 O), Zn at 2.10 Å (4 O)", "Bader_charge_e": 0.55}], "trapped_electrons": {"of_the_highest_filled_level": "Zn with 3 O has 16% (and gains 0.43 e), Ga with 4 O has 16% (and gains 0.62 e)", "closest_of_those_metals": "Zn–Ga at 2.88 Å, against 3.31 in the perfect film"}}, "end_over_the_start_eV": {"r²SCAN": 0.34, "HSE06": 0.33, "DD-PBE0": 0.37, "HISS": 0.54, "HSE06, relaxed": 0.33}, "barrier_eV": {"r²SCAN": 1.26, "HSE06": 1.35, "DD-PBE0": 1.4, "HISS": 1.6, "HSE06, relaxed": 1.34}, "barrier's_range_across_methods": {"eV": 0.34, "percent_of_their_mean": 24}, "zero-point_change_eV": -0.06, "rates": {"100 °C": {"prefactor_THz": 430.0, "log10_of_the_rate_per_second": {"r²SCAN": -2.4, "HSE06": -3.6, "DD-PBE0": -4.3, "HISS": -6.9, "HSE06, relaxed": -3.5}, "range_in_decades": 4.6, "H's_rate_over_D's": 4.0}, "250 °C": {"prefactor_THz": 150.0, "log10_of_the_rate_per_second": {"r²SCAN": 2.1, "HSE06": 1.2, "DD-PBE0": 0.7, "HISS": -1.2, "HSE06, relaxed": 1.2}, "range_in_decades": 3.3, "H's_rate_over_D's": 2.3}, "400 °C": {"prefactor_THz": 100.0, "log10_of_the_rate_per_second": {"r²SCAN": 4.6, "HSE06": 3.9, "DD-PBE0": 3.5, "HISS": 2.1, "HSE06, relaxed": 3.9}, "range_in_decades": 2.5, "H's_rate_over_D's": 1.9}}}, {"hop": "H moves among the metals", "saddles_on_the_way": 6, "H_moves_Å": [2.9], "film's_change": {"furthest_move": "Ga by 2.57 Å", "move_over_0.5_Å": "3 Ga, 7 Zn, 15 O and 1 In", "bonds_broken": "3 In–O, 2 Ga–O and 9 Zn–O", "bonds_made": "2 In–O, 3 Ga–O and 4 Zn–O"}, "saddle": {"its_unstable_mode_moves_most": "H", "hydrogen": [{"nearest_O_Å": 2.643, "its_metals": "In at 1.85 Å (4 O)", "Bader_charge_e": -0.45}], "atoms_within_3.5_Å_of_the_moving_H_xyz": "H 0.00 0.00 0.00; In 0.05 1.82 -0.34; Zn -2.01 0.27 1.38; Zn 2.11 -0.33 -1.34; O 1.30 1.29 -1.91; O -1.41 2.05 1.19; O -1.20 -2.78 -0.97; O -1.95 -1.46 2.12; O 1.58 -1.85 -2.38; O 1.70 2.89 0.67; O -3.47 0.13 0.09; Zn 2.96 1.48 1.10", "imaginary_wavenumber_cm⁻¹": 140}, "end": {"hydrogen_is": "H on metal", "hydrogen": [{"nearest_O_Å": 2.567, "its_metals": "Zn at 1.74 Å (3 O), In at 2.09 Å (4 O)", "Bader_charge_e": -0.47}]}, "end_over_the_start_eV": {"r²SCAN": 1.14, "HSE06": 1.13, "DD-PBE0": 1.1, "HISS": 1.09}, "barrier_eV": {"r²SCAN": 1.3, "HSE06": 1.28, "DD-PBE0": 1.25, "HISS": 1.22, "HSE06, relaxed": 1.28}, "barrier's_range_across_methods": {"eV": 0.07, "percent_of_their_mean": 6}, "zero-point_change_eV": 0.05, "rates": {"100 °C": {"prefactor_THz": 0.4, "log10_of_the_rate_per_second": {"r²SCAN": -5.9, "HSE06": -5.7, "DD-PBE0": -5.3, "HISS": -4.9, "HSE06, relaxed": -5.6}, "range_in_decades": 1.0, "H's_rate_over_D's": 1.5}, "250 °C": {"prefactor_THz": 0.48, "log10_of_the_rate_per_second": {"r²SCAN": -0.8, "HSE06": -0.7, "DD-PBE0": -0.4, "HISS": -0.1, "HSE06, relaxed": -0.6}, "range_in_decades": 0.7, "H's_rate_over_D's": 1.3}, "400 °C": {"prefactor_THz": 0.52, "log10_of_the_rate_per_second": {"r²SCAN": 2.0, "HSE06": 2.1, "DD-PBE0": 2.4, "HISS": 2.6, "HSE06, relaxed": 2.2}, "range_in_decades": 0.5, "H's_rate_over_D's": 1.3}}, "notes": ["At the end, relaxing in HSE06 led to another structure, with a move of 0.5 Å, so that has no value."]}]}], "note_on_the_runs": "A run of rough relaxations has up to four, with the time of all and the steps of the longest.", "run_times": ["rough r²SCAN relaxations of a search, in our DFT code, 25 runs (154 atoms): 369 to 558 s each on 8 vCPUs (AMD EPYC, Intel Xeon).", "rough r²SCAN bands, with their saddles and descents, in our DFT code, 52 runs (154 atoms): 134 to 1,919 s each on 8 vCPUs (AMD EPYC, Intel Xeon).", "r²SCAN saddle search and single point, in our DFT code, 4 runs (154 atoms): 230 to 287 s each on 8 vCPUs (AMD EPYC).", "single points in HSE06, DD-PBE0, HISS, with the search for lower states, in our DFT code, 6 runs (154 atoms): 34 to 47 s each on one H200.", "HSE06 saddle search and single point, in our DFT code, 3 runs (154 atoms): 25 to 30 s each on one H200.", "r²SCAN relaxation and single point, in our DFT code, 3 runs (154 atoms): 195 to 202 s each on 8 vCPUs (AMD EPYC).", "HSE06 relaxation and single point, in our DFT code, 3 runs (154 atoms): 20 to 40 s each on one H200.", "the whole cell's rough r²SCAN force constants, by finite differences, in our DFT code, 4 runs (154 atoms): 137 to 175 s each on one H200."]}